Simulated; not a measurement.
{"material": "Fm-3m NbN(100) on Pm-3m SrTiO₃(100)", "family": "metals on semiconductors and insulators", "design": {"substrate": "SrTiO3", "film": "NbN", "fit": 1}, "method": "One abrupt interface between two stoichiometric slabs in vacuum, at 0 K, with the film strained to the substrate. Each crystal was relaxed beforehand in r²SCAN+rVV10 in VASP. The learned potential PET-MAD ranked its faces and endings, and with D3 chose the arrangement, and but for a ferromagnet set the film's thinning and inner displacements and each slab's far face, which DFT holds as they are. r²SCAN+rVV10 in our DFT code (PAW, 480 eV, dipole correction) relaxed up to 6 Å on each side of the interface, and the same atoms of each slab alone, for up to three pairs of endings. The values are those of the pair with the highest work of separation less what its two cuts cost in the potential. Band edges are those of the unstrained bulk crystals in HSE06, plus any spin–orbit shift from r²SCAN in VASP, lined up by the atoms' potentials in each slab's middle, and followed to the interface along any field there.", "check_against_measurements": {"summary": "The barriers were compared with published measurements on 249 pairs, whatever face was measured and with a pair's two barriers related by its measured gap, and were 0.45 eV off for electrons and 0.53 for holes (root mean square), with the largest misses on wide gaps. Their differences between two substrates under one metal beat predicting none, though for electrons only narrowly without the gaps of over 5 eV, but those between two metals on one substrate didn't: they were 0.44 eV off against 0.38, though 70% of those measured at 0.2 eV or more had the right sign. The works were compared with those of 62 pairs, mostly from liquid drops on ceramics or glass and then raised by 28% (the median by which the solid metals' calculated surface energies exceed their liquids' measured surface tensions), and were 0.76 J/m² too high on average, most of all on nitrides, SiC and diamond, and their differences were worse than predicting none (1.04 against 0.54 J/m²). The dipole is unchecked. Where two metals' barriers were calculated to differ by 0.65 eV or more, the measured difference was typically a third of that, so a ranking of metals is the calculation's, and may not hold in real contacts. The 25 electron barriers that were calculated at 0.6 eV or less, with 1.5 eV or more for holes, were 0.5 eV too low on average. About a fifth of the library was added after this comparison: most of its magnets, ordered alloys and semimetals, every crystal of over 24 atoms, and those with Pr, Nd or a noble gas. Eleven electron barriers with those metals, seven of them Cr's, were then 0.77 eV off, or 0.43 without Cr on BN, which was 2.2 eV too low. Three more were stopped unfinished.", "properties": {"electron barrier": {"bar": "missed, with an error in a change of substrate of 0.63 eV, against a bar of 0.40 and 1.31 for predicting no change", "least_change_taken_as_resolved": "0.65 eV"}, "hole barrier": {"bar": "missed, with an error in a change of substrate of 0.80 eV, against a bar of 0.40 and 1.71 for predicting no change", "least_change_taken_as_resolved": "0.8 eV"}}, "failed": {"a barrier's change between two metals on one substrate": "an error of 0.44 eV, against a bar of 0.40 and 0.38 for predicting no change", "work of separation": "an error in a change of 1.04 J/m², against a bar of 0.45 and 0.54 for predicting no change"}}, "warnings": ["Nothing tests whether the two crystals would react, or whether this interface could be grown. Other faces, endings or oxygen contents can give very different values."], "caution": "Some of these results are doubtful; see the notes after them.", "substrate": {"formula": "SrTiO3", "space_group": "Pm-3m", "lattice_lengths_A": [3.902, 3.902, 3.902], "face": "(100)", "cells_in_the_ending": 1, "outer_planes_before_relaxing": "TiO₂, SrO at 2.0 Å", "hse06_gap_eV": 3.34, "spin_orbit_coupling_included": true, "bare_ionisation_energy_eV": 7.16, "bare_electron_affinity_eV": 3.83}, "film": {"formula": "NbN", "space_group": "Fm-3m", "lattice_lengths_A": [4.404, 4.404, 4.404], "face": "(100)", "cells_in_the_ending": 1, "outer_planes_before_relaxing": "NbN, NbN at 2.2 Å", "bare_work_function_eV": 3.27}, "fit": "8 cells of NbN(100) on 5 of SrTiO₃(100), with [010] along [012], in 76.1 Å² and 221 atoms; the film is strained by −0.9% and −0.9% in the plane and +0.6% along its normal", "values": {"electron_barrier_eV": 0.07, "hole_barrier_eV": 3.26, "work_of_separation_J_per_m2": 1.6, "shortest_distance_across_A": 2.08, "interface_dipole_eV": -0.63}, "standard_errors": {"electron_barrier_eV": 0.2, "hole_barrier_eV": 0.2}, "definitions": {"electron_barrier_eV": "The substrate's conduction edge less the Fermi level.", "hole_barrier_eV": "The Fermi level less the substrate's valence edge.", "work_of_separation_J_per_m2": "The energy to part the interface into two relaxed slabs, with the film still strained.", "shortest_distance_across_A": "The shortest distance between an atom of the substrate and one of the film.", "interface_dipole_eV": "How far joining raises the film's levels against the substrate's, from where a common vacuum level puts them.", "standard_errors": "Rough allowances for tied endings, a field in a slab or charge in r²SCAN's bands. They aren't statistical, and leave out the method's own error."}, "search": ["the learned potential PET-MAD, with D3's dispersion, relaxed 32 placings of 2 pairs of endings, and has a work of separation of 1.53 J/m² for this one", "SrTiO₃ ends, before relaxing and in one cell of its face, in TiO₂, SrO at 2.0 Å", "NbN ends, before relaxing and in one cell of its face, in NbN, NbN at 2.2 Å"], "other_endings": ["in the same DFT with SrTiO₃ ending in SrO, TiO₂ at 2.0 Å, which ranks 0.78 J/m² behind: electron barrier 0.24 eV, hole barrier 3.09 eV, dipole +1.78 eV and work of separation 0.82 J/m²"], "bonding": "shortest distance across 2.08 Å (Nb–O, the film's atom first); contacts within 1.17 times their covalent radii and 0.7 Å of both atoms' shortest: Nb–O 10.5 per nm² at 2.08–2.24 Å, N–Ti 6.6 per nm² at 2.14–2.59 Å, Nb–Ti 1.3 per nm² at 2.89 Å", "structure": {"cell_A": [[3.902, 7.804, 0.0], [-7.804, 3.902, 0.0], [0.0, 0.0, 44.8]], "symbols": "Sr O Ti O O Sr O Ti O O Sr O Ti O O Sr O Ti O O Sr O Ti O O Sr O Ti O O Sr O Ti O O Sr O Ti O O Sr O Ti O O Sr O Ti O O Sr O Ti O O Sr O Ti O O Sr O Ti O O Sr O Ti O O Sr O Ti O O Sr O Ti O O Sr O Ti O O Sr O Ti O O Sr O Ti O O Sr O Ti O O Sr O Ti O O Sr O Ti O O Sr O Ti O O Sr O Ti O O Sr O Ti O O Nb N Nb N Nb N Nb N Nb N Nb N Nb N Nb N Nb N Nb N Nb N Nb N Nb N Nb N Nb N Nb N Nb N Nb N Nb N Nb N Nb N Nb N Nb N Nb N Nb N Nb N Nb N Nb N Nb N Nb N Nb N Nb N Nb N Nb N Nb N Nb N Nb N Nb N Nb N Nb N Nb N Nb N Nb N Nb N Nb N Nb N Nb N Nb N", "substrate_atoms": 125, "positions_from_the_learned_potential_A": [[-3.9, 3.9, 7.05], [-1.95, 5.85, 6.84], [-1.95, 5.85, 8.74], [-3.9, 5.85, 8.79], [-1.95, 3.9, 8.79], [-3.9, 3.9, 10.8], [-1.95, 5.85, 10.75], [-1.95, 5.85, 12.69], [-3.9, 5.85, 12.69], [-1.95, 3.9, 12.69], [-3.9, 3.9, 14.64], [-1.95, 5.85, 14.64], [-1.95, 5.85, 16.59], [-3.9, 5.85, 16.59], [-1.95, 3.9, 16.59], [-3.9, 3.9, 18.54], [-1.95, 5.85, 18.54], [-1.96, 5.83, 20.44], [-3.87, 5.85, 20.49], [-1.95, 3.87, 20.51], [-3.79, 3.99, 22.85], [-1.74, 5.63, 22.52], [-1.66, 6.31, 24.26], [-3.26, 5.68, 24.77], [-1.79, 3.28, 24.77], [-3.9, 7.81, 7.05], [-1.95, 9.75, 6.84], [-1.95, 9.76, 8.74], [-3.9, 9.75, 8.79], [-1.95, 7.8, 8.79], [-3.9, 7.8, 10.8], [-1.95, 9.75, 10.75], [-1.95, 9.76, 12.69], [-3.9, 9.76, 12.69], [-1.95, 7.8, 12.69], [-3.9, 7.8, 14.64], [-1.95, 9.76, 14.64], [-1.95, 9.76, 16.59], [-3.9, 9.76, 16.59], [-1.95, 7.8, 16.59], [-3.9, 7.8, 18.54], [-1.95, 9.76, 18.54], [-1.94, 9.81, 20.44], [-3.9, 9.73, 20.48], [-1.95, 7.8, 20.6], [-3.91, 7.85, 22.3], [-2.04, 10.16, 22.52], [-2.09, 9.86, 24.35], [-3.89, 9.08, 24.6], [-1.91, 7.95, 23.7], [-7.8, 3.9, 7.05], [-5.86, 5.85, 6.84], [-5.85, 5.85, 8.74], [-0.0, 1.95, 8.79], [-5.85, 3.9, 8.79], [-7.8, 3.9, 10.8], [-5.85, 5.85, 10.75], [-5.85, 5.85, 12.69], [0.0, 1.95, 12.69], [-5.85, 3.9, 12.69], [0.0, 0.0, 14.64], [-5.85, 5.85, 14.64], [-5.85, 5.85, 16.59], [0.0, 1.95, 16.59], [-5.85, 3.9, 16.59], [0.0, 0.0, 18.54], [-5.85, 5.85, 18.54], [-5.83, 5.84, 20.45], [-0.0, 1.96, 20.61], [-5.88, 3.94, 20.42], [3.81, 7.77, 22.21], [-5.56, 5.97, 22.53], [-6.24, 5.91, 24.26], [-0.06, 1.82, 23.72], [-5.71, 4.14, 24.63], [0.0, 3.9, 7.05], [1.95, 5.85, 6.84], [1.95, 5.85, 8.74], [-0.0, 5.85, 8.79], [-5.85, 7.8, 8.79], [0.0, 3.9, 10.8], [1.95, 5.85, 10.75], [1.95, 5.85, 12.69], [0.0, 5.85, 12.69], [1.95, 3.9, 12.69], [0.0, 3.9, 14.64], [1.95, 5.85, 14.64], [1.95, 5.85, 16.59], [0.0, 5.85, 16.59], [1.95, 3.9, 16.59], [0.0, 3.9, 18.54], [1.95, 5.85, 18.54], [1.94, 5.83, 20.4], [0.01, 5.84, 20.46], [1.94, 3.9, 20.48], [0.0, 3.89, 22.34], [1.98, 5.81, 22.54], [2.07, 5.8, 24.44], [0.24, 6.48, 24.62], [1.44, 3.91, 24.62], [0.0, 7.81, 7.05], [-1.95, 1.95, 6.84], [-1.95, 1.95, 8.74], [-0.0, 9.75, 8.79], [1.95, 7.8, 8.79], [0.0, 7.8, 10.8], [-1.95, 1.95, 10.75], [-1.95, 1.95, 12.69], [-3.9, 1.95, 12.69], [1.95, 7.8, 12.69], [0.0, 7.8, 14.64], [-1.95, 1.95, 14.64], [-1.95, 1.95, 16.59], [-3.9, 1.95, 16.59], [1.95, 7.8, 16.59], [0.0, 7.8, 18.54], [-1.95, 1.95, 18.54], [-2.0, 1.97, 20.45], [-0.03, 9.74, 20.44], [1.96, 7.79, 20.46], [0.01, 7.77, 22.19], [-2.28, 1.77, 22.51], [-2.07, 1.58, 24.37], [-0.23, 9.62, 24.63], [2.74, 7.6, 24.59], [-2.61, 10.73, 37.67], [3.25, 7.8, 37.96], [3.24, 7.81, 35.75], [-2.62, 10.73, 35.55], [-2.62, 10.73, 33.38], [3.24, 7.81, 33.38], [3.26, 7.61, 31.26], [-2.6, 10.52, 31.07], [-2.62, 10.55, 28.77], [3.26, 7.64, 29.03], [3.21, 7.68, 26.76], [-2.63, 10.44, 26.54], [-4.56, 6.83, 37.67], [1.3, 3.9, 37.96], [1.29, 3.9, 35.75], [-4.57, 6.83, 35.55], [-4.57, 6.83, 33.38], [1.29, 3.91, 33.38], [1.31, 3.71, 31.27], [-4.55, 6.61, 31.13], [-4.55, 6.66, 28.86], [1.31, 3.73, 29.03], [1.15, 3.79, 26.79], [-4.78, 6.67, 26.7], [-1.63, 7.8, 37.67], [-3.58, 8.78, 37.96], [-3.59, 8.78, 35.75], [-1.64, 7.8, 35.55], [-1.64, 7.81, 33.38], [-3.59, 8.78, 33.38], [-3.78, 8.67, 31.26], [-1.83, 7.7, 31.08], [-1.79, 7.73, 28.77], [-3.75, 8.68, 29.02], [-3.7, 8.61, 26.77], [-1.78, 7.61, 26.52], [1.3, 8.78, 37.67], [-0.65, 9.75, 37.96], [-0.67, 9.76, 35.75], [1.28, 8.78, 35.55], [1.29, 8.78, 33.38], [-0.67, 9.76, 33.38], [-0.65, 9.53, 31.26], [1.31, 8.59, 31.07], [1.3, 8.59, 28.78], [-0.65, 9.6, 29.04], [-0.61, 9.52, 26.79], [1.38, 8.75, 26.56], [-3.58, 3.9, 37.67], [-5.53, 4.88, 37.96], [-5.54, 4.88, 35.75], [-3.59, 3.9, 35.55], [-3.59, 3.91, 33.38], [-5.54, 4.88, 33.38], [-5.75, 4.77, 31.27], [-3.8, 3.79, 31.17], [-3.74, 3.87, 28.94], [-5.71, 4.79, 29.05], [-5.63, 4.57, 26.81], [-3.65, 3.7, 26.82], [-0.65, 4.88, 37.67], [-2.6, 5.85, 37.96], [-2.62, 5.85, 35.75], [-0.67, 4.88, 35.55], [-0.67, 4.88, 33.38], [-2.62, 5.86, 33.38], [-2.6, 5.64, 31.25], [-0.63, 4.68, 31.12], [-0.63, 4.71, 28.85], [-2.57, 5.7, 29.06], [-2.89, 5.71, 26.83], [-0.79, 4.9, 26.7], [2.27, 5.85, 37.67], [0.32, 6.83, 37.96], [0.31, 6.83, 35.75], [2.26, 5.85, 35.55], [2.26, 5.86, 33.38], [0.31, 6.83, 33.38], [0.13, 6.75, 31.26], [2.08, 5.76, 31.08], [2.11, 5.78, 28.8], [0.15, 6.75, 29.05], [0.21, 6.76, 26.8], [2.15, 5.75, 26.61], [0.32, 1.95, 37.67], [-1.63, 2.93, 37.96], [-1.64, 2.93, 35.75], [0.31, 1.95, 35.55], [0.31, 1.95, 33.38], [-1.64, 2.93, 33.38], [-1.82, 2.83, 31.26], [0.12, 1.86, 31.08], [0.17, 1.86, 28.77], [-1.8, 2.84, 29.05], [-1.61, 2.97, 26.82], [0.3, 1.81, 26.53]], "relaxed_positions_A": [[-3.9, 3.9, 7.05], [-1.95, 5.85, 6.84], [-1.95, 5.85, 8.74], [-3.9, 5.85, 8.79], [-1.95, 3.9, 8.79], [-3.9, 3.9, 10.8], [-1.95, 5.85, 10.75], [-1.95, 5.85, 12.69], [-3.9, 5.85, 12.69], [-1.95, 3.9, 12.69], [-3.9, 3.9, 14.64], [-1.95, 5.85, 14.64], [-1.95, 5.85, 16.59], [-3.9, 5.85, 16.59], [-1.95, 3.9, 16.59], [-3.9, 3.9, 18.54], [-1.95, 5.85, 18.54], [-1.96, 5.83, 20.45], [-3.87, 5.85, 20.5], [-1.96, 3.87, 20.53], [-3.79, 4.0, 22.91], [-1.72, 5.64, 22.55], [-1.63, 6.32, 24.27], [-3.2, 5.65, 24.8], [-1.82, 3.26, 24.81], [-3.9, 7.81, 7.05], [-1.95, 9.75, 6.84], [-1.95, 9.76, 8.74], [-3.9, 9.75, 8.79], [-1.95, 7.8, 8.79], [-3.9, 7.8, 10.8], [-1.95, 9.75, 10.75], [-1.95, 9.76, 12.69], [-3.9, 9.76, 12.69], [-1.95, 7.8, 12.69], [-3.9, 7.8, 14.64], [-1.95, 9.76, 14.64], [-1.95, 9.76, 16.59], [-3.9, 9.76, 16.59], [-1.95, 7.8, 16.59], [-3.9, 7.8, 18.54], [-1.95, 9.76, 18.54], [-1.94, 9.81, 20.45], [-3.91, 9.72, 20.48], [-1.96, 7.8, 20.61], [-3.91, 7.84, 22.31], [-2.07, 10.19, 22.55], [-2.09, 9.84, 24.36], [-3.9, 9.02, 24.61], [-1.89, 7.96, 23.7], [-7.8, 3.9, 7.05], [-5.86, 5.85, 6.84], [-5.85, 5.85, 8.74], [-0.0, 1.95, 8.79], [-5.85, 3.9, 8.79], [-7.8, 3.9, 10.8], [-5.85, 5.85, 10.75], [-5.85, 5.85, 12.69], [0.0, 1.95, 12.69], [-5.85, 3.9, 12.69], [0.0, 0.0, 14.64], [-5.85, 5.85, 14.64], [-5.85, 5.85, 16.59], [0.0, 1.95, 16.59], [-5.85, 3.9, 16.59], [0.0, 0.0, 18.54], [-5.85, 5.85, 18.54], [-5.82, 5.84, 20.46], [-0.01, 1.96, 20.62], [-5.9, 3.93, 20.42], [3.81, 7.78, 22.22], [-5.57, 5.97, 22.56], [-6.26, 5.92, 24.28], [-0.09, 1.84, 23.72], [-5.68, 4.17, 24.66], [0.0, 3.9, 7.05], [1.95, 5.85, 6.84], [1.95, 5.85, 8.74], [-0.0, 5.85, 8.79], [-5.85, 7.8, 8.79], [0.0, 3.9, 10.8], [1.95, 5.85, 10.75], [1.95, 5.85, 12.69], [0.0, 5.85, 12.69], [1.95, 3.9, 12.69], [0.0, 3.9, 14.64], [1.95, 5.85, 14.64], [1.95, 5.85, 16.59], [0.0, 5.85, 16.59], [1.95, 3.9, 16.59], [0.0, 3.9, 18.54], [1.95, 5.85, 18.54], [1.95, 5.82, 20.41], [0.01, 5.84, 20.46], [1.94, 3.9, 20.48], [0.02, 3.9, 22.33], [2.0, 5.8, 22.56], [2.09, 5.78, 24.47], [0.26, 6.48, 24.65], [1.41, 3.91, 24.64], [0.0, 7.81, 7.05], [-1.95, 1.95, 6.84], [-1.95, 1.95, 8.74], [-0.0, 9.75, 8.79], [1.95, 7.8, 8.79], [0.0, 7.8, 10.8], [-1.95, 1.95, 10.75], [-1.95, 1.95, 12.69], [-3.9, 1.95, 12.69], [1.95, 7.8, 12.69], [0.0, 7.8, 14.64], [-1.95, 1.95, 14.64], [-1.95, 1.95, 16.59], [-3.9, 1.95, 16.59], [1.95, 7.8, 16.59], [0.0, 7.8, 18.54], [-1.95, 1.95, 18.54], [-2.0, 1.97, 20.46], [-0.04, 9.73, 20.44], [1.96, 7.78, 20.47], [0.01, 7.75, 22.17], [-2.31, 1.75, 22.55], [-2.06, 1.56, 24.38], [-0.25, 9.66, 24.68], [2.77, 7.59, 24.62], [-2.67, 10.6, 37.68], [3.19, 7.67, 37.97], [3.17, 7.68, 35.76], [-2.68, 10.6, 35.56], [-2.68, 10.61, 33.39], [3.17, 7.68, 33.39], [3.28, 7.72, 31.25], [-2.63, 10.58, 31.08], [-2.69, 10.64, 28.76], [3.18, 7.7, 29.05], [3.18, 7.67, 26.79], [-2.66, 10.44, 26.5], [-4.62, 6.7, 37.68], [1.24, 3.77, 37.97], [1.22, 3.77, 35.76], [-4.63, 6.7, 35.56], [-4.63, 6.7, 33.39], [1.22, 3.78, 33.39], [1.21, 3.67, 31.25], [-4.59, 6.69, 31.16], [-4.59, 6.77, 28.85], [1.24, 3.78, 29.05], [1.2, 3.78, 26.82], [-4.77, 6.64, 26.68], [-1.69, 7.67, 37.68], [-3.64, 8.65, 37.97], [-3.65, 8.65, 35.76], [-1.7, 7.68, 35.56], [-1.7, 7.68, 33.39], [-3.65, 8.65, 33.39], [-3.61, 8.64, 31.24], [-1.8, 7.56, 31.09], [-1.71, 7.7, 28.75], [-3.63, 8.71, 29.04], [-3.71, 8.6, 26.8], [-1.74, 7.62, 26.51], [1.23, 8.65, 37.68], [-0.72, 9.63, 37.97], [-0.73, 9.63, 35.76], [1.22, 8.65, 35.56], [1.22, 8.65, 33.39], [-0.73, 9.63, 33.39], [-0.73, 9.46, 31.23], [1.32, 8.7, 31.11], [1.22, 8.61, 28.8], [-0.73, 9.65, 29.04], [-0.62, 9.55, 26.84], [1.33, 8.72, 26.57], [-3.64, 3.77, 37.68], [-5.59, 4.75, 37.97], [-5.61, 4.75, 35.76], [-3.66, 3.77, 35.56], [-3.65, 3.78, 33.39], [-5.61, 4.75, 33.39], [-5.75, 4.8, 31.24], [-3.87, 3.7, 31.29], [-3.62, 3.81, 29.13], [-5.59, 4.79, 29.03], [-5.68, 4.57, 26.83], [-3.66, 3.76, 26.98], [-0.72, 4.75, 37.68], [-2.67, 5.72, 37.97], [-2.68, 5.73, 35.76], [-0.73, 4.75, 35.56], [-0.73, 4.75, 33.39], [-2.68, 5.73, 33.39], [-2.67, 5.54, 31.17], [-0.62, 4.81, 31.19], [-0.72, 4.72, 28.92], [-2.65, 5.76, 29.03], [-2.87, 5.76, 26.85], [-0.77, 4.86, 26.76], [2.21, 5.72, 37.68], [0.26, 6.7, 37.97], [0.25, 6.7, 35.76], [2.2, 5.73, 35.56], [2.2, 5.73, 33.39], [0.25, 6.7, 33.39], [0.19, 6.87, 31.25], [2.2, 5.74, 31.16], [2.19, 5.76, 28.79], [0.22, 6.69, 29.06], [0.24, 6.72, 26.83], [2.17, 5.74, 26.6], [0.26, 1.82, 37.68], [-1.69, 2.8, 37.97], [-1.7, 2.8, 35.76], [0.25, 1.82, 35.56], [0.25, 1.83, 33.39], [-1.7, 2.8, 33.39], [-1.81, 2.96, 31.18], [0.11, 1.89, 31.08], [0.26, 1.83, 28.76], [-1.71, 2.76, 29.03], [-1.62, 2.93, 26.86], [0.28, 1.81, 26.51]], "largest_force_eV_per_A": 0.074}, "notes_on_the_results": {"known_limit": "The crystals have begun to react or mix, which the values include, where atoms have lost at least half of their shortest bonds to their own crystal and are bonded to the other: 2 O of SrTiO₃ (from Ti to Nb). Against measurements of liquid metals on crystals with a gap, this method's works of separation did worse than predicting no change. They are those of ideal, clean faces, and can be many times the measured ones, above all on diamond, SiC and nitrides. Where a line on other endings gives only their values, their warnings weren't printed. Such an ending may have a field, charge in its bands, next to no gap or rearranged atoms, as about half of those in a test of junctions did.", "warnings": ["The Fermi level has reached r²SCAN's own conduction band, whose carriers hold it back, so the barriers are less sure. The edges are read just behind the relaxed atoms."]}, "run_times": ["structure search with the learned potential PET-MAD and D3 (221 atoms): 666 s on 16 vCPUs (AMD EPYC).", "r²SCAN+rVV10 potentials and edges of a bulk crystal in our DFT code (5 atoms): 4 s on 16 vCPUs (AMD EPYC).", "HSE06 band edges of a bulk crystal in our DFT code (5 atoms): 5 s on 16 vCPUs (Intel Xeon).", "r²SCAN+rVV10 relaxation of a slab in our DFT code, 8 runs (96 to 221 atoms): 87 to 1,779 s each on 16 vCPUs (AMD EPYC, Intel Xeon).", "r²SCAN+rVV10 single point of a slab in our DFT code, 2 runs (221 atoms): 246 to 319 s each on 60 vCPUs (AMD EPYC).", "r²SCAN+rVV10 single point of a slab in our DFT code, 3 runs (96 to 125 atoms): 74 to 335 s each on 16 vCPUs (AMD EPYC, Intel Xeon)."]}